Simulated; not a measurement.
{"material": "I-42d AgAlS₂(101) on I-42m Cu₂CdGeSe₄(001)", "family": "junctions of semiconductors and insulators", "design": {"substrate": "Cu2CdGeSe4", "film": "AgAlS2", "fit": 1}, "method": "One abrupt interface between two stoichiometric slabs in vacuum, at 0 K, with the film strained to the substrate. Indices are on the axes of each space group's standard setting. Each crystal was relaxed beforehand in r²SCAN+rVV10 in VASP. The learned potential PET-MAD ranked its faces and endings, and with D3 chose the arrangement, and but for magnetic metals and some other magnets set the film's thinning and inner displacements and each slab's far face, which DFT holds as they are. r²SCAN+rVV10 in our DFT code (PAW, 480 eV, dipole correction) relaxed up to 6 Å on each side of the interface, and the same atoms of each slab alone, for up to three pairs of endings. The values are those of the pair with the highest work of separation less the cost of its two cuts, which is the potential's less what the bare slabs gain in DFT. Band edges are those of the unstrained bulk crystals in HSE06, plus any spin–orbit shift from r²SCAN in VASP, lined up by the atoms' potentials in each slab's middle, and followed to the interface along any field there.", "check_against_measurements": {"summary": "The valence offsets were compared with published measurements on 103 pairs, whatever face was measured, and the conduction offsets on 40, many of them derived from measured gaps. They were 0.91 and 0.93 eV off (root mean square). Half of the valence offsets were within 0.38 eV, but 19 missed by over 1 eV, and the worst by 3.9 eV. Sorted afterwards, those with a face that is said to be made neutral by a partly filled plane, or with a warning of a field, did no better than predicting no change, and those with a gap of over 6 eV were about 1.2 eV off. The work and the dipole are unchecked. About a fifth of the library was added after this comparison: most of its magnets, ordered alloys and semimetals, every crystal of over 24 atoms, and those with Pr, Nd or a noble gas.", "properties": {"valence offset": {"bar": "missed, with a mean error in a change of 0.92 eV, against a bar of 0.35 and 1.76 for predicting no change", "least_change_taken_as_resolved": "0.95 eV"}, "conduction offset": {"bar": "missed, with a mean error in a change of 0.70 eV, against a bar of 0.35 and 1.42 for predicting no change", "least_change_taken_as_resolved": "0.95 eV"}}}, "warnings": ["Nothing tests how far the two crystals would react in time, or whether this interface could be grown. Other faces, endings or oxygen contents can give very different values."], "caution": "Some of these results are doubtful; see the notes after them.", "substrate": {"formula": "Cu2CdGeSe4", "space_group": "I-42m", "lattice_lengths_A": [5.754, 5.754, 11.037], "face": "(001)", "cells_in_the_ending": 1, "outer_planes_before_relaxing": "Cu, Se₂ at 1.3 Å, CdGe at 2.8 Å (the cut goes through a plane of Cu₂, and leaves it partly filled, with Cu)", "on_the_relaxed_bare_face": "each element's outermost atom lies at a depth of 0.0 Å for Cu, 0.1 Å for Se, 1.5 Å for Cd and 1.6 Å for Ge", "hse06_gap_eV": 0.83, "r2scan_rvv10_gap_without_spin_orbit_coupling_eV": 0.17, "spin_orbit_coupling_included": true, "bare_ionisation_energy_eV": 5.3, "bare_electron_affinity_eV": 4.47}, "film": {"formula": "AgAlS2", "space_group": "I-42d", "lattice_lengths_A": [5.707, 5.707, 10.278], "face": "(101)", "cells_in_the_ending": 1, "outer_planes_before_relaxing": "Ag, S at 0.6 Å, Ag at 1.2 Å, S at 2.1 Å", "on_the_relaxed_bare_face": "each element's outermost atom lies at a depth of 0.0 Å for S, 0.4 Å for Ag and 2.0 Å for Al", "note": "The lattice lengths are the unstrained crystal's, and the bare levels the strained film's.", "hse06_gap_eV": 3.19, "r2scan_rvv10_gap_without_spin_orbit_coupling_eV": 2.51, "spin_orbit_coupling_included": true, "bare_ionisation_energy_eV": 6.62, "bare_electron_affinity_eV": 3.43}, "fit": "2 cells of AgAlS₂(101) on 2 of Cu₂CdGeSe₄(001), with [010] along [100], in 66.2 Å² and 128 atoms; the film is strained by +0.8% and −2.1% in the plane and +0.6% along its normal", "values": {"valence_offset_eV": -0.9, "conduction_offset_eV": 1.46, "work_of_separation_J_per_m2": 0.5, "shortest_distance_across_A": 2.23, "interface_dipole_eV": 0.42, "alignment": "straddling (type I), with the lower conduction edge in Cu₂CdGeSe₄ and the higher valence edge in Cu₂CdGeSe₄"}, "standard_errors": {}, "definitions": {"valence_offset_eV": "The film's valence edge less the substrate's.", "conduction_offset_eV": "The film's conduction edge less the substrate's.", "work_of_separation_J_per_m2": "The energy to part the interface into two relaxed slabs, with the film still strained.", "shortest_distance_across_A": "The shortest distance between an atom of the substrate and one of the film.", "interface_dipole_eV": "How far joining raises the film's levels against the substrate's, from where a common vacuum level puts them."}, "search": ["the learned potential PET-MAD, with D3's dispersion, relaxed 32 placings of 2 pairs of endings, and has a work of separation of 0.51 J/m² for this one", "Cu₂CdGeSe₄ ends, before relaxing and in one cell of its face, in Cu, Se₂ at 1.3 Å, CdGe at 2.8 Å (the cut goes through a plane of Cu₂, and leaves it partly filled, with Cu)", "AgAlS₂ ends, before relaxing and in one cell of its face, in Ag, S at 0.6 Å, Ag at 1.2 Å, S at 2.1 Å"], "other_endings": ["in the same DFT with AgAlS₂ ending in S, Al at 0.4 Å, S at 1.0 Å, Al at 1.7 Å, which ranks 0.16 J/m² behind: valence offset −1.27 eV, conduction offset +1.10 eV, dipole +0.38 eV and work of separation 0.34 J/m², with a bare ionisation energy of 6.94 eV for AgAlS₂ and S–Cu nearest across (its joined cell's furthest atom, of Cu, moved 0.73 Å)"], "bonding": "shortest distance across 2.23 Å (S–Cu, the film's atom first); contacts within 1.17 times their covalent radii and 0.7 Å of both atoms' shortest: S–Cu 3.0 per nm² at 2.23–2.26 Å, Ag–Cu 3.0 per nm² at 2.63–2.91 Å, Ag–Se 6.0 per nm² at 2.66–3.08 Å", "structure": {"cell_A": [[5.754, 0.0, 0.0], [0.0, 11.508, 0.0], [0.0, 0.0, 53.76]], "symbols": "Cu Se Se Cd Ge Se Se Cu Cu Se Se Cd Ge Se Se Cu Cu Se Se Cd Ge Se Se Cu Cu Se Se Cd Ge Se Se Cu Cu Se Se Cd Ge Se Se Cu Cu Se Se Cd Ge Se Se Cu Cu Se Se Cd Ge Se Se Cu Cu Se Se Cd Ge Se Se Cu S Al S Al S Ag S Ag S Al S Al S Ag S Ag S Al S Al S Ag S Ag S Al S Al S Ag S Ag S Al S Al S Ag S Ag S Al S Al S Ag S Ag S Al S Al S Ag S Ag S Al S Al S Ag S Ag", "substrate_atoms": 64, "positions_from_the_learned_potential_A": [[2.88, 0.01, 6.64], [1.17, 4.33, 6.69], [4.6, 1.44, 6.69], [2.87, 2.88, 8.14], [5.75, 11.51, 8.22], [4.41, 4.42, 9.71], [1.34, 1.33, 9.71], [5.75, 2.88, 10.96], [2.88, 5.75, 10.96], [4.2, 1.55, 12.22], [1.55, 4.2, 12.22], [0.0, 0.0, 13.71], [2.88, 2.88, 13.71], [1.55, 1.55, 15.21], [4.2, 4.2, 15.21], [2.88, 0.0, 16.47], [0.0, 2.88, 16.47], [1.33, 4.43, 17.74], [4.43, 1.33, 17.74], [2.88, 2.88, 19.23], [0.0, 0.0, 19.23], [4.43, 4.43, 20.73], [1.33, 1.33, 20.73], [5.71, 2.84, 22.01], [2.89, 5.77, 22.0], [4.14, 1.55, 23.29], [1.52, 4.21, 23.22], [5.64, 11.51, 24.8], [2.78, 2.89, 24.77], [1.46, 1.5, 26.27], [4.16, 4.19, 26.22], [5.25, 2.31, 27.2], [2.88, 5.77, 6.64], [1.17, 10.08, 6.69], [4.6, 7.19, 6.69], [2.87, 8.63, 8.14], [5.75, 5.75, 8.22], [4.41, 10.18, 9.71], [1.34, 7.08, 9.71], [5.75, 8.63, 10.96], [2.88, 11.51, 10.96], [4.2, 7.3, 12.22], [1.55, 9.96, 12.22], [0.0, 5.75, 13.71], [2.88, 8.63, 13.71], [1.55, 7.3, 15.21], [4.2, 9.96, 15.21], [2.88, 5.75, 16.47], [0.0, 8.63, 16.47], [1.33, 10.18, 17.74], [4.43, 7.08, 17.74], [2.88, 8.63, 19.23], [0.0, 5.75, 19.23], [4.43, 10.18, 20.73], [1.33, 7.08, 20.73], [0.07, 8.69, 21.97], [2.87, 11.5, 21.98], [4.29, 7.31, 23.2], [1.55, 10.0, 23.3], [5.75, 5.71, 24.77], [2.94, 8.61, 24.65], [1.74, 7.24, 26.13], [4.17, 9.86, 26.32], [5.61, 8.25, 27.19], [3.03, 8.6, 47.12], [2.03, 6.98, 46.12], [2.93, 5.0, 46.31], [1.65, 3.33, 45.57], [0.12, 7.29, 45.07], [4.4, 5.32, 44.27], [0.52, 3.71, 43.63], [1.64, 7.69, 43.07], [3.11, 5.79, 42.14], [1.67, 4.11, 41.75], [5.75, 8.08, 41.11], [4.55, 6.3, 40.49], [0.24, 4.63, 40.09], [1.64, 8.49, 39.22], [3.38, 6.73, 38.61], [1.64, 4.97, 38.0], [0.24, 8.83, 37.13], [4.55, 7.15, 36.73], [5.75, 5.37, 36.1], [4.55, 3.58, 35.47], [3.12, 7.67, 35.07], [1.64, 5.78, 34.2], [3.38, 4.01, 33.59], [4.44, 8.09, 32.95], [0.11, 6.11, 32.26], [4.48, 4.45, 31.66], [2.73, 8.31, 31.06], [1.44, 6.52, 30.52], [2.91, 4.87, 30.08], [4.6, 8.78, 29.55], [0.08, 6.66, 28.76], [3.43, 6.25, 27.91], [0.15, 2.84, 47.12], [4.9, 1.23, 46.12], [0.05, 10.75, 46.31], [4.52, 9.08, 45.57], [2.99, 1.53, 45.07], [1.52, 11.08, 44.27], [3.39, 9.46, 43.63], [4.52, 1.94, 43.07], [0.24, 0.03, 42.14], [4.55, 9.87, 41.75], [2.87, 2.33, 41.11], [1.67, 0.54, 40.49], [3.12, 10.38, 40.09], [4.52, 2.74, 39.22], [0.51, 0.97, 38.61], [4.52, 10.72, 38.0], [3.11, 3.08, 37.13], [1.67, 1.4, 36.73], [2.87, 11.12, 36.1], [1.67, 9.34, 35.47], [0.24, 1.92, 35.07], [4.52, 0.03, 34.2], [0.51, 9.77, 33.59], [1.71, 2.2, 32.99], [3.21, 0.31, 32.08], [1.71, 10.18, 31.72], [0.09, 2.72, 31.1], [4.71, 0.89, 30.47], [0.43, 10.72, 29.94], [1.68, 2.72, 29.08], [3.78, 1.36, 28.56], [2.37, 10.76, 28.18]], "relaxed_positions_A": [[2.88, 0.01, 6.64], [1.17, 4.33, 6.69], [4.6, 1.44, 6.69], [2.87, 2.88, 8.14], [5.75, 11.51, 8.22], [4.41, 4.42, 9.71], [1.34, 1.33, 9.71], [5.75, 2.88, 10.96], [2.88, 5.75, 10.96], [4.2, 1.55, 12.22], [1.55, 4.2, 12.22], [0.0, 0.0, 13.71], [2.88, 2.88, 13.71], [1.55, 1.55, 15.21], [4.2, 4.2, 15.21], [2.88, 0.0, 16.47], [0.0, 2.88, 16.47], [1.33, 4.43, 17.74], [4.43, 1.33, 17.74], [2.88, 2.88, 19.23], [0.0, 0.0, 19.23], [4.43, 4.43, 20.73], [1.33, 1.33, 20.73], [5.72, 2.85, 22.01], [2.89, 5.77, 21.99], [4.14, 1.55, 23.27], [1.53, 4.22, 23.21], [5.64, 11.51, 24.81], [2.78, 2.89, 24.76], [1.47, 1.51, 26.27], [4.15, 4.2, 26.22], [5.26, 2.31, 27.2], [2.88, 5.77, 6.64], [1.17, 10.08, 6.69], [4.6, 7.19, 6.69], [2.87, 8.63, 8.14], [5.75, 5.75, 8.22], [4.41, 10.18, 9.71], [1.34, 7.08, 9.71], [5.75, 8.63, 10.96], [2.88, 11.51, 10.96], [4.2, 7.3, 12.22], [1.55, 9.96, 12.22], [0.0, 5.75, 13.71], [2.88, 8.63, 13.71], [1.55, 7.3, 15.21], [4.2, 9.96, 15.21], [2.88, 5.75, 16.47], [0.0, 8.63, 16.47], [1.33, 10.18, 17.74], [4.43, 7.08, 17.74], [2.88, 8.63, 19.23], [0.0, 5.75, 19.23], [4.43, 10.18, 20.73], [1.33, 7.08, 20.73], [0.06, 8.68, 21.96], [2.87, 11.5, 21.98], [4.29, 7.31, 23.19], [1.54, 10.0, 23.29], [5.75, 5.71, 24.77], [2.94, 8.6, 24.65], [1.72, 7.25, 26.14], [4.15, 9.87, 26.33], [5.58, 8.25, 27.18], [3.04, 8.58, 47.14], [2.04, 6.96, 46.14], [2.94, 4.98, 46.33], [1.66, 3.31, 45.59], [0.13, 7.27, 45.08], [4.41, 5.31, 44.29], [0.53, 3.69, 43.64], [1.65, 7.68, 43.09], [3.12, 5.77, 42.16], [1.68, 4.1, 41.77], [5.76, 8.07, 41.13], [4.56, 6.28, 40.5], [0.25, 4.61, 40.11], [1.66, 8.48, 39.23], [3.39, 6.71, 38.62], [1.65, 4.95, 38.01], [0.25, 8.81, 37.14], [4.56, 7.14, 36.75], [5.76, 5.35, 36.11], [4.56, 3.57, 35.48], [3.13, 7.65, 35.09], [1.66, 5.77, 34.21], [3.39, 4.0, 33.61], [4.43, 8.09, 32.95], [0.12, 6.11, 32.27], [4.49, 4.44, 31.68], [2.73, 8.31, 31.06], [1.44, 6.51, 30.52], [2.92, 4.86, 30.1], [4.62, 8.76, 29.57], [0.09, 6.65, 28.76], [3.41, 6.25, 27.93], [0.16, 2.83, 47.14], [4.91, 1.21, 46.14], [0.07, 10.74, 46.33], [4.53, 9.07, 45.59], [3.0, 1.52, 45.08], [1.53, 11.06, 44.29], [3.4, 9.45, 43.64], [4.53, 1.92, 43.09], [0.25, 0.02, 42.16], [4.56, 9.85, 41.77], [2.89, 2.31, 41.13], [1.68, 0.53, 40.5], [3.13, 10.37, 40.11], [4.53, 2.72, 39.23], [0.52, 0.96, 38.62], [4.53, 10.71, 38.01], [3.12, 3.06, 37.14], [1.68, 1.38, 36.75], [2.89, 11.11, 36.11], [1.68, 9.32, 35.48], [0.25, 1.9, 35.09], [4.53, 0.01, 34.21], [0.52, 9.75, 33.61], [1.7, 2.21, 33.01], [3.22, 0.31, 32.08], [1.71, 10.19, 31.74], [0.09, 2.71, 31.1], [4.71, 0.89, 30.46], [0.43, 10.72, 29.96], [1.69, 2.71, 29.1], [3.77, 1.36, 28.55], [2.36, 10.74, 28.22]], "largest_force_eV_per_A": 0.016}, "notes_on_the_results": {"known_limit": "Our DFT code often warns that a k-mesh, which is shifted off Γ, lacks the crystal's symmetry. For 107 bulk crystals with that warning, the HSE06 gaps were within 0.1 eV of VASP's. Its effect on the slabs is untested. ", "warnings": ["Cu₂CdGeSe₄'s bare levels, and so the dipole, are those of its partly filled plane, and may be far from a real surface's. So may the line-up, where the crystals hardly bond.", "The joined cell has rearranged, moving an atom of Ag in AgAlS₂ by 1.5 Å, and another search could end elsewhere."]}, "run_times": ["structure search with the learned potential PET-MAD and D3 (128 atoms): 216 s on 16 vCPUs (AMD EPYC).", "r²SCAN+rVV10 potentials and edges of a bulk crystal in our DFT code, 2 runs (8 atoms): 5 to 15 s each on 16 vCPUs (AMD EPYC).", "HSE06 band edges of a bulk crystal in our DFT code, 2 runs (8 atoms): 9 to 19 s each on 16 vCPUs (AMD EPYC).", "r²SCAN+rVV10 relaxation of a slab in our DFT code, 5 runs (64 to 128 atoms): 117 to 716 s each on 16 vCPUs (Intel Xeon).", "r²SCAN+rVV10 single point of a slab in our DFT code, 5 runs (64 to 128 atoms): 20 to 214 s each on 16 vCPUs (AMD EPYC, Intel Xeon)."]}